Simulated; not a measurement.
{"formula": "Y3TaO7", "space_group": "P-1", "property": "lattice thermal conductivity", "of": {"temperature_K": 300}, "method": {"name": "the phonons' Boltzmann equation with three-phonon, four-phonon and isotope scattering, and wave-like tunnelling between branches, on forces from r²SCAN", "program": "The DFT code, phono3py 4.13 and FourPhonon 1.3, with our own scripts for the force constants", "known_error": "In our test of r²SCAN near 300 K on 44 crystals that are bonded in three dimensions, it lay typically 13% above single crystals' measured values and 50% above polycrystals', and one in ten was off by a factor of 2."}, "notes": ["The crystal is taken as perfectly ordered, and any mixing of its elements on one kind of site, as in a solid solution, would usually lower the conductivity, and greatly if their masses differ widely.", "The conductivity is a mean over directions, for the perfect lattice as it is at 0 K, whether or not that survives to this temperature.", "The force constants were fitted to the forces in 142 randomly displaced supercells, with Born charges found by perturbation theory with r²SCAN.", "The strongest bonds set the cubic forces' share, which says little of a loosely held atom.", "The carriers' medians are weighted by the heat that each mode carries, and that of the free path needn't be the product of the other two. These medians follow whichever modes still carry the heat, so more scattering can raise them.", "Branches are counted from the lowest at each wavevector.", "The phonons' mesh has 343 wavevectors, and a listed mode's share of the heat is that of all its equivalent wavevectors together. The modes nearest Γ also stand for the longer waves that the mesh misses, so their shares, and those of the lowest frequencies, depend on the mesh.", "Tunnelling between branches is in the conductivity, and is left out of the shares of the heat and of the medians.", "An element's sites are numbered in the order in which the structure lists them.", "Wavevectors q are in the reciprocal axes of the conventional cell.", "The values leave out spin–orbit coupling.", "The remaining notes are on the crystal's structure and ground state.", "In a wide-gap oxide of Ti, V, Nb, Ta, Mo or W, the gap in r²SCAN is typically 0 to 15% below the measured edge of absorption, by our tests."], "structure": {"cell": {"a": 6.335, "b": 6.447, "c": 7.539, "alpha": 73.19, "beta": 89.79, "gamma": 82.39}, "sites": [["Y", "2i", 0.2633, 0.4634, 0.3838], ["Y", "2i", 0.2643, 0.4576, 0.8904], ["Y", "2i", 0.4555, 0.9927, 0.75], ["Ta", "1a", 0, 0, 0], ["Ta", "1b", 0, 0, 0.5], ["O", "2i", 0.0751, 0.6689, 0.1045], ["O", "2i", 0.079, 0.6768, 0.5542], ["O", "2i", 0.0863, 0.9599, 0.7607], ["O", "2i", 0.2906, 0.068, 0.0174], ["O", "2i", 0.2911, 0.0704, 0.4492], ["O", "2i", 0.443, 0.3474, 0.6647], ["O", "2i", 0.4602, 0.3612, 0.1595]], "relaxed_in": "r²SCAN", "starting_structure": "a guess, made by putting other elements into another crystal's structure, and relaxing or resizing it with learned potentials"}, "values": {"conductivity_W_per_m_K": 2.9, "conductivity_by_axis_W_per_m_K": {"a": 2.9, "b": 2.7, "c": 3.2}, "principal_conductivities_W_per_m_K": [2.4, 3.0, 3.4], "isotopically_pure_conductivity_W_per_m_K": 2.9, "conductivity_in_100_nm_grains_W_per_m_K": 2.2, "conductivity_by_axis_within_one_100_nm_grain_W_per_m_K": {"a": 2.2, "b": 2.2, "c": 2.5}, "frequency_below_which_heat_is_carried_in_100_nm_grains_cm-1": {"50%": 68, "90%": 335}, "percent_of_heat_by_the_lowest_three_branches_in_100_nm_grains": 61, "lattice_thermal_diffusivity_mm2_per_s": 1.2, "isochoric_heat_capacity_MJ_per_m3_K": 2.46, "heat_carriers": {"median_free_path_nm": 36, "median_speed_km_per_s": 3.3, "median_lifetime_ps": 8.8, "percent_of_heat_capacity_that_carries_half_the_heat": 0.34}, "frequency_below_which_heat_is_carried_cm-1": {"50%": 52, "90%": 234}, "percent_of_heat_by_frequency_cm-1": {"0 to 50": 42, "50 to 100": 34, "100 to 150": 7, "150 to 200": 5, "200 to 250": 2, "250 to 300": 1, "300 to 350": 2, "350 to 400": 1, "400 to 450": 1, "over 450": 5}, "percent_of_heat_by_branch": {"1": 17, "2": 39, "3": 16, "4": 2, "5": 2, "6": 1, "7 to 66": 22}, "modes_that_carry_the_most_heat": [{"branch": 2, "at": "q = (0, 0, 1/7)", "equivalent_wavevectors": 2, "frequency_cm-1": 26, "speed_km_per_s": 3.9, "lifetime_ps": 71, "percent_of_heat": 6.1}, {"branch": 2, "at": "q = (1/7, 1/7, 0)", "equivalent_wavevectors": 2, "frequency_cm-1": 39, "speed_km_per_s": 3.5, "lifetime_ps": 53, "percent_of_heat": 4.1}, {"branch": 3, "at": "q = (1/7, 0, 0)", "equivalent_wavevectors": 2, "frequency_cm-1": 51, "speed_km_per_s": 6.6, "lifetime_ps": 13, "percent_of_heat": 4.0}, {"branch": 2, "at": "q = (1/7, 0, −1/7)", "equivalent_wavevectors": 2, "frequency_cm-1": 38, "speed_km_per_s": 3.6, "lifetime_ps": 34, "percent_of_heat": 2.6}, {"branch": 2, "at": "q = (0, 1/7, 0)", "equivalent_wavevectors": 2, "frequency_cm-1": 28, "speed_km_per_s": 3.5, "lifetime_ps": 30, "percent_of_heat": 2.5}, {"branch": 3, "at": "q = (0, 0, 1/7)", "equivalent_wavevectors": 2, "frequency_cm-1": 45, "speed_km_per_s": 6.7, "lifetime_ps": 9.6, "percent_of_heat": 2.5}, {"branch": 2, "at": "q = (1/7, 0, 1/7)", "equivalent_wavevectors": 2, "frequency_cm-1": 38, "speed_km_per_s": 3.5, "lifetime_ps": 33, "percent_of_heat": 2.2}, {"branch": 1, "at": "q = (1/7, 0, 0)", "equivalent_wavevectors": 2, "frequency_cm-1": 27, "speed_km_per_s": 3.6, "lifetime_ps": 23, "percent_of_heat": 2.1}], "heat_capacity_weighted_anharmonic_linewidth_percent_of_frequency": 3.9, "cubic_forces_at_classical_thermal_displacements_percent_of_harmonic": 14, "four_phonon_percent_of_heat_carrying_phonons_scattering": 15, "tunnelling_percent_of_conductivity": 23}, "ground_state": {"method": "r²SCAN", "program": "dft", "energy_above_hull_meV_per_atom": 0, "magnetic_order": "none"}, "notes_on_the_results": {"notes": ["The direction of the lowest principal value lies 34° from the normal to a and c.", "The conductivity would be 17% higher without four-phonon scattering, and unchanged in the relaxation-time approximation.", "Our own correction for the longest sound waves, which phono3py's mesh samples poorly, gives 14% of the conductivity.", "The grains' walls are taken to scatter every phonon. The conductivity in grains includes 0.68 W/(m K) of tunnelling, which was calculated again with the walls' scattering added to the modes' widths. The values by axis within one grain include tunnelling.", "Tunnelling isn't calculated again for the mean values without four-phonon scattering and with one isotope of each element, but is held at 0.68 W/(m K).", "By the fitted force constants, the lowest optical mode at Γ is 79 cm⁻¹, with 47% of its kinetic energy on Y (34% on Y2), 37% on Ta (27% on Ta2 and 10% on Ta1) and 16% on O; and the lowest mode of the waves that double the cell, at q = (1/2, 1/2, 1/2), is 30 cm⁻¹, with 53% of its kinetic energy on O (24% on O3 and 19% on O2), 33% on Y (24% on Y2) and 14% on Ta (14% on Ta1). Under 40 cm⁻¹ the fit can be off by tens of cm⁻¹, and can hide a weak instability. A mode can be low because its atoms are heavy, so these shares needn't show which atom is held most loosely.", "A separate calculation of its harmonic spectrum, by frozen waves, found no imaginary mode at its own wavevectors."]}, "run_times": {"this_property": ["Drawing of randomly displaced supercells: 6 s on 4 vCPUs (AMD EPYC).", "r²SCAN single point, 110 runs: from 8 s (66 atoms, 2×2×2 k-mesh) to 31 s (110 atoms, 4 k-points) on 16 vCPUs, summing to 26 min.", "r²SCAN single point, 36 runs: from 18 s to 27 s (both of those: 66 atoms, 4 k-points) on 4 vCPUs (AMD EPYC), summing to 14 min.", "r²SCAN DFPT permittivity and Born charges with their ground state (22 atoms, 36 k-points, further k-points of its own for the field's response): 16 s on 16 vCPUs (AMD EPYC).", "phono3py and FourPhonon, phonon Boltzmann transport with three-phonon scattering and randomly sampled four-phonon processes, after a fit of force constants to given forces (22 atoms, 343 three-phonon q-points): 24 min on 16 vCPUs (AMD EPYC).", "Together these used 14 vCPU-hours."]}}